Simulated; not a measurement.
{"formula": "Mo2O3(PO4)2", "space_group": "Pnma", "property": "Bader charges", "method": {"name": "r²SCAN, with Bader's analysis of the density", "program": "our DFT code", "known_error": "In our tests on over 100 crystals, our DFT code's and VASP's mean charges of an element differed by 0.01 e in the median, and by about 0.3 e at most, in perchlorates, where our DFT code's match a calculation with all the electrons."}, "notes": ["Sites are numbered by element in the order of the structure's list, and are given only where an element's atoms differ by 0.05 e or more.", "A Bader charge is not an oxidation state: in a salt it's usually smaller, and in an alloy it also counts how the atoms share the space.", "Our own script averages the atoms' charges, and gives any maximum of the density on a bond between two like atoms of a non-metal or metalloid to those atoms.", "The remaining notes are on the crystal's structure and ground state.", "A crystal with this formula and space group has been made, but this one began from another, predicted structure, and needn't have the same arrangement of atoms.", "The gap in r²SCAN is typically 20 to 30% too narrow, by our tests."], "structure": {"cell": {"a": 15.944, "b": 6.25, "c": 8.05}, "sites": [["Mo", "4c", 0.0624, 0.25, 0.2334], ["Mo", "4c", 0.1983, 0.25, 0.5897], ["P", "4c", 0.244, 0.25, -0.0044], ["P", "4c", 0.4148, 0.25, 0.588], ["O", "4c", 0.1067, 0.25, 0.6888], ["O", "4c", 0.1524, 0.25, 0.0335], ["O", "4c", 0.159, 0.25, 0.3691], ["O", "4c", 0.2611, 0.25, 0.8087], ["O", "4c", 0.3283, 0.25, 0.5131], ["O", "4c", 0.4812, 0.25, 0.4517], ["O", "4c", 0.4932, 0.25, 0.1113], ["O", "8d", 0.069, 0.5559, 0.2035], ["O", "8d", 0.2101, 0.556, 0.5742]], "relaxed_in": "r²SCAN", "starting_structure": "a guess, made by putting other elements into another crystal's structure, and relaxing or resizing it with learned potentials"}, "values": {"mean_charges_e": {"Mo": 2.92, "P": 3.91, "O": -1.24}, "charges_of_unlike_sites_e": {"O1": -0.68, "O2": -1.5, "O3": -1.01, "O4": -1.43, "O5": -1.49, "O6": -1.42, "O7": -0.69, "O8": -1.36, "O9": -1.36}, "mean_basin_volumes_Å3": {"Mo": 8.8, "P": 2.7, "O": 15.9}}, "ground_state": {"method": "r²SCAN", "program": "our DFT code", "energy_above_hull_meV_per_atom": 0, "magnetic_order": "none"}, "run_times": {"this_property": ["Our DFT code, r²SCAN single point with Bader charges (60 atoms, 48 k-points): 74 s on 16 vCPUs (Intel Xeon)."]}}